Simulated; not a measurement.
{"material": "F-43m TiPtSn(110) on P2₁2₁2₁ Ag₂SiO₃(011)", "family": "junctions of semiconductors and insulators", "design": {"substrate": "Ag2SiO3", "film": "TiPtSn", "fit": 1}, "method": "One abrupt interface between two stoichiometric slabs in vacuum, at 0 K, with the film strained to the substrate. Indices are on the axes of each space group's standard setting. Each crystal was relaxed beforehand in r²SCAN+rVV10 in VASP. The learned potential PET-MAD ranked its faces and endings, and with D3 chose the arrangement, and but for magnetic metals and some other magnets set the film's thinning and inner displacements and each slab's far face, which DFT holds as they are. r²SCAN+rVV10 in our DFT code (PAW, 480 eV, dipole correction) relaxed up to 6 Å on each side of the interface, and the same atoms of each slab alone, for up to three pairs of endings. The values are those of the pair with the highest work of separation less the cost of its two cuts, which is the potential's less what the bare slabs gain in DFT. Band edges are those of the unstrained bulk crystals in HSE06, plus any spin–orbit shift from r²SCAN in VASP, lined up by the atoms' potentials in each slab's middle, and followed to the interface along any field there.", "check_against_measurements": {"summary": "The valence offsets were compared with published measurements on 103 pairs, whatever face was measured, and the conduction offsets on 40, many of them derived from measured gaps. They were 0.91 and 0.93 eV off (root mean square). Half of the valence offsets were within 0.38 eV, but 19 missed by over 1 eV, and the worst by 3.9 eV. Sorted afterwards, those with a face that is said to be made neutral by a partly filled plane, or with a warning of a field, did no better than predicting no change, and those with a gap of over 6 eV were about 1.2 eV off. The work and the dipole are unchecked. About a fifth of the library was added after this comparison: most of its magnets, ordered alloys and semimetals, every crystal of over 24 atoms, and those with Pr, Nd or a noble gas.", "properties": {"valence offset": {"bar": "missed, with a mean error in a change of 0.92 eV, against a bar of 0.35 and 1.76 for predicting no change", "least_change_taken_as_resolved": "0.95 eV"}, "conduction offset": {"bar": "missed, with a mean error in a change of 0.70 eV, against a bar of 0.35 and 1.42 for predicting no change", "least_change_taken_as_resolved": "0.95 eV"}}}, "known_limit": "Our DFT code often warns that a k-mesh, which is shifted off Γ, lacks the crystal's symmetry. For 107 bulk crystals with that warning, the HSE06 gaps were within 0.1 eV of VASP's. Its effect on the slabs is untested.", "warnings": ["Nothing tests how far the two crystals would react in time, or whether this interface could be grown. Other faces, endings or oxygen contents can give very different values."], "caution": "Some of these results are doubtful; see the notes after them.", "substrate": {"formula": "Ag2SiO3", "space_group": "P2_12_12_1", "lattice_lengths_A": [4.551, 6.998, 9.953], "face": "(011)", "cells_in_the_ending": 1, "outer_planes_before_relaxing": "Ag, Ag at 0.4 Å, O₂ at 1.4 Å, AgO at 1.7 Å (the cut goes through a plane of Ag₂, and leaves it partly filled, with Ag)", "on_the_relaxed_bare_face": "each element's outermost atom lies at a depth of 0.0 Å for Ag, 0.7 Å for O and 1.7 Å for Si", "hse06_gap_eV": 2.02, "r2scan_rvv10_gap_without_spin_orbit_coupling_eV": 0.99, "spin_orbit_coupling_included": true, "bare_ionisation_energy_eV": 5.49, "bare_electron_affinity_eV": 3.47}, "film": {"formula": "TiPtSn", "space_group": "F-43m", "lattice_lengths_A": [6.178, 6.178, 6.178], "face": "(110)", "cells_in_the_ending": 1, "outer_planes_before_relaxing": "TiPtSn, TiPtSn at 2.2 Å", "on_the_relaxed_bare_face": "each element's outermost atom lies at a depth of 0.0 Å for Sn, 0.4 Å for Pt and 0.4 Å for Ti", "note": "The lattice lengths are the unstrained crystal's, and the bare levels the strained film's.", "hse06_gap_eV": 1.21, "r2scan_rvv10_gap_without_spin_orbit_coupling_eV": 0.99, "spin_orbit_coupling_included": true, "bare_ionisation_energy_eV": 4.92, "bare_electron_affinity_eV": 3.72}, "fit": "2 cells of TiPtSn(110) on 1 of Ag₂SiO₃(011), with [1-10] along [100], in 55.4 Å² and 162 atoms; the film is strained by +4.2% and −1.5% in the plane and −0.8% along its normal", "values": {"valence_offset_eV": 1.17, "conduction_offset_eV": 0.36, "work_of_separation_J_per_m2": 2.66, "shortest_distance_across_A": 1.84, "interface_dipole_eV": 0.61, "alignment": "staggered (type II), with the lower conduction edge in Ag₂SiO₃ and the higher valence edge in TiPtSn"}, "standard_errors": {}, "definitions": {"valence_offset_eV": "The film's valence edge less the substrate's.", "conduction_offset_eV": "The film's conduction edge less the substrate's.", "work_of_separation_J_per_m2": "The energy to part the interface into two relaxed slabs, with the film still strained.", "shortest_distance_across_A": "The shortest distance between an atom of the substrate and one of the film.", "interface_dipole_eV": "How far joining raises the film's levels against the substrate's, from where a common vacuum level puts them."}, "search": ["the learned potential PET-MAD, with D3's dispersion, relaxed 48 placings of 3 pairs of endings, and has a work of separation of 2.71 J/m² for this one", "Ag₂SiO₃ ends, before relaxing and in one cell of its face, in Ag, Ag at 0.4 Å, O₂ at 1.4 Å, AgO at 1.7 Å (the cut goes through a plane of Ag₂, and leaves it partly filled, with Ag)", "TiPtSn ends, before relaxing and in one cell of its face, in TiPtSn, TiPtSn at 2.2 Å"], "other_endings": ["in the same DFT with Ag₂SiO₃ ending in Ag, Ag at 0.4 Å, O₂ at 1.0 Å, AgO at 1.3 Å (the cut goes through a plane of Ag₂, and leaves it partly filled, with Ag), which ranks 0.26 J/m² behind: valence offset +1.21 eV, conduction offset +0.39 eV, dipole −0.08 eV and work of separation 2.39 J/m², with a bare ionisation energy of 6.21 eV for Ag₂SiO₃ and Ti–O nearest across (its joined cell's furthest atom, of Ag, moved 2.02 Å; less sure, for next to no gap in the joined cell, states deep in a bare slab's gap, a rearranged joined cell and the start of a reaction or of mixing)", "in the same DFT with Ag₂SiO₃ ending in another arrangement of the same planes, which ranks 0.33 J/m² behind: valence offset +1.16 eV, conduction offset +0.35 eV, dipole +0.22 eV and work of separation 2.35 J/m², with a bare ionisation energy of 5.86 eV for Ag₂SiO₃ and Ti–O nearest across (its joined cell's furthest atom, of O, moved 1.38 Å; less sure, for a field in a slab, next to no gap in the joined cell, states deep in a bare slab's gap and a rearranged joined cell)"], "bonding": "shortest distance across 1.84 Å (Ti–O, the film's atom first); contacts within 1.17 times their covalent radii and 0.7 Å of both atoms' shortest: Ti–O 3.6 per nm² at 1.84–1.86 Å, Sn–O 1.8 per nm² at 2.21 Å, Pt–Ag 10.8 per nm² at 2.69–3.23 Å, Sn–Ag 7.2 per nm² at 2.79–2.94 Å, Ti–Ag 3.6 per nm² at 2.93–3.45 Å", "structure": {"cell_A": [[4.551, 0.0, 0.0], [0.0, 12.166, 0.0], [0.0, 0.0, 60.48]], "symbols": "Ag Ag O O O Ag Si Ag O O Si O O Si O O Ag Si Ag O O O Ag Ag Ag Ag O O O Ag Si Ag O O Si O O Si O O Ag Si Ag O O O Ag Ag Ag Ag O O O Ag Si Ag O O Si O O Si O O Ag Si Ag O O O Ag Ag Ag Ag O O O Ag Si Ag O O Si O O Si O O Ag Si Ag O O O Ag Ag Ti Pt Sn Ti Pt Sn Ti Pt Sn Ti Pt Sn Ti Pt Sn Ti Pt Sn Ti Pt Sn Ti Pt Sn Ti Pt Sn Ti Pt Sn Ti Pt Sn Ti Pt Sn Ti Pt Sn Ti Pt Sn Ti Pt Sn Ti Pt Sn Ti Pt Sn Ti Pt Sn Ti Pt Sn Ti Pt Sn Ti Pt Sn Ti Pt Sn", "substrate_atoms": 96, "positions_from_the_learned_potential_A": [[2.48, 10.63, 7.47], [2.22, 6.23, 7.68], [4.11, 11.94, 8.11], [0.82, 9.61, 8.41], [0.06, 6.27, 8.14], [2.73, 1.31, 8.72], [0.18, 10.89, 9.17], [2.15, 8.26, 9.51], [1.33, 2.66, 9.58], [3.14, 4.56, 9.39], [4.23, 5.77, 9.62], [1.31, 11.64, 10.11], [3.6, 10.33, 10.24], [1.99, 3.91, 10.35], [0.88, 5.13, 10.54], [3.56, 6.94, 10.56], [4.42, 1.72, 10.93], [2.43, 11.06, 11.16], [0.34, 8.42, 11.63], [2.57, 3.52, 11.8], [3.13, 0.15, 11.92], [1.78, 9.99, 12.15], [2.33, 6.51, 12.45], [1.83, 1.54, 12.98], [4.1, 4.4, 12.98], [0.1, 11.48, 13.36], [4.14, 8.02, 13.83], [0.93, 5.72, 14.08], [0.41, 2.53, 14.25], [2.72, 9.54, 14.33], [0.23, 6.97, 14.86], [2.18, 4.15, 15.14], [1.35, 11.02, 15.19], [3.18, 0.79, 15.2], [4.32, 1.92, 15.58], [1.38, 7.71, 15.79], [3.65, 6.38, 15.9], [2.04, 0.0, 16.11], [0.9, 1.13, 16.49], [3.62, 3.07, 16.5], [4.45, 9.94, 16.55], [2.51, 7.12, 16.83], [0.45, 4.55, 17.36], [2.69, 11.56, 17.44], [3.2, 8.37, 17.61], [1.86, 6.07, 17.86], [2.37, 2.6, 18.33], [1.83, 9.69, 18.71], [4.1, 0.38, 18.71], [0.1, 7.46, 19.09], [4.14, 3.99, 19.55], [0.93, 1.69, 19.81], [0.41, 10.67, 19.97], [2.72, 5.52, 20.05], [0.23, 2.94, 20.58], [2.18, 0.12, 20.86], [1.35, 6.99, 20.92], [3.18, 8.93, 20.92], [4.32, 10.06, 21.31], [1.38, 3.68, 21.51], [3.65, 2.35, 21.63], [2.04, 8.15, 21.83], [0.9, 9.27, 22.22], [3.62, 11.21, 22.22], [4.45, 5.91, 22.28], [2.51, 3.09, 22.56], [0.45, 0.52, 23.09], [2.69, 7.54, 23.17], [3.2, 4.35, 23.33], [1.86, 2.04, 23.58], [2.37, 10.75, 24.05], [1.83, 5.66, 24.43], [4.1, 8.52, 24.43], [0.14, 3.37, 24.81], [4.09, 0.06, 25.38], [0.85, 9.91, 25.59], [0.12, 6.43, 25.42], [2.7, 1.58, 25.96], [0.16, 11.16, 26.38], [2.13, 8.43, 26.51], [1.21, 2.9, 26.89], [2.99, 4.79, 26.65], [4.08, 6.02, 26.84], [1.3, 11.84, 27.37], [3.62, 10.59, 27.48], [1.83, 4.2, 27.61], [0.68, 5.35, 27.83], [3.43, 7.24, 27.67], [0.0, 1.96, 28.54], [2.47, 11.31, 28.36], [0.7, 7.95, 28.9], [2.43, 3.91, 29.09], [3.0, 0.4, 29.25], [1.93, 10.22, 29.44], [4.5, 5.49, 30.22], [0.04, 11.43, 30.7], [2.18, 9.83, 52.68], [4.45, 2.31, 52.7], [2.17, 0.74, 53.01], [4.45, 0.85, 50.72], [2.18, 11.48, 50.66], [4.45, 10.05, 50.64], [2.18, 9.98, 48.5], [4.45, 2.38, 48.52], [2.18, 0.9, 48.52], [4.45, 0.86, 46.36], [2.18, 11.5, 46.36], [4.45, 10.03, 46.36], [2.18, 3.9, 44.19], [4.45, 2.38, 44.19], [2.18, 0.9, 44.19], [4.45, 0.86, 42.03], [2.18, 11.5, 42.03], [4.45, 10.03, 42.03], [2.18, 9.99, 39.86], [4.45, 2.38, 39.86], [2.18, 0.9, 39.86], [4.45, 0.86, 37.69], [2.18, 11.5, 37.69], [4.45, 10.03, 37.69], [2.17, 10.01, 35.52], [4.45, 2.34, 35.53], [2.17, 0.88, 35.49], [4.46, 0.9, 33.34], [2.16, 11.5, 33.27], [4.44, 10.08, 33.46], [2.16, 9.67, 31.22], [0.02, 2.57, 31.28], [2.28, 1.11, 31.23], [2.18, 3.75, 52.68], [4.45, 8.4, 52.7], [2.17, 6.82, 53.01], [4.45, 6.94, 50.72], [2.18, 5.4, 50.66], [4.45, 3.97, 50.64], [2.18, 3.9, 48.5], [4.45, 8.46, 48.52], [2.18, 6.99, 48.52], [4.45, 6.94, 46.36], [2.18, 5.42, 46.36], [4.45, 3.94, 46.36], [2.18, 9.99, 44.19], [4.45, 8.46, 44.19], [2.18, 6.98, 44.19], [4.45, 6.94, 42.03], [2.18, 5.42, 42.03], [4.45, 3.94, 42.03], [2.18, 3.9, 39.86], [4.45, 8.46, 39.86], [2.18, 6.98, 39.86], [4.45, 6.94, 37.69], [2.18, 5.42, 37.69], [4.45, 3.94, 37.69], [2.18, 3.88, 35.56], [4.45, 8.46, 35.55], [2.18, 7.02, 35.59], [4.46, 6.9, 33.46], [2.19, 5.42, 33.49], [4.47, 4.0, 33.44], [2.28, 3.93, 30.94], [4.42, 8.42, 31.42], [2.21, 6.83, 31.2]], "relaxed_positions_A": [[2.48, 10.63, 7.47], [2.22, 6.23, 7.68], [4.11, 11.94, 8.11], [0.82, 9.61, 8.41], [0.06, 6.27, 8.14], [2.73, 1.31, 8.72], [0.18, 10.89, 9.17], [2.15, 8.26, 9.51], [1.33, 2.66, 9.58], [3.14, 4.56, 9.39], [4.23, 5.77, 9.62], [1.31, 11.64, 10.11], [3.6, 10.33, 10.24], [1.99, 3.91, 10.35], [0.88, 5.13, 10.54], [3.56, 6.94, 10.56], [4.42, 1.72, 10.93], [2.43, 11.06, 11.16], [0.34, 8.42, 11.63], [2.57, 3.52, 11.8], [3.13, 0.15, 11.92], [1.78, 9.99, 12.15], [2.33, 6.51, 12.45], [1.83, 1.54, 12.98], [4.1, 4.4, 12.98], [0.1, 11.48, 13.36], [4.14, 8.02, 13.83], [0.93, 5.72, 14.08], [0.41, 2.53, 14.25], [2.72, 9.54, 14.33], [0.23, 6.97, 14.86], [2.18, 4.15, 15.14], [1.35, 11.02, 15.19], [3.18, 0.79, 15.2], [4.32, 1.92, 15.58], [1.38, 7.71, 15.79], [3.65, 6.38, 15.9], [2.04, 0.0, 16.11], [0.9, 1.13, 16.49], [3.62, 3.07, 16.5], [4.45, 9.94, 16.55], [2.51, 7.12, 16.83], [0.45, 4.55, 17.36], [2.69, 11.56, 17.44], [3.2, 8.37, 17.61], [1.86, 6.07, 17.86], [2.37, 2.6, 18.33], [1.83, 9.69, 18.71], [4.1, 0.38, 18.71], [0.1, 7.46, 19.09], [4.14, 3.99, 19.55], [0.93, 1.69, 19.81], [0.41, 10.67, 19.97], [2.72, 5.52, 20.05], [0.23, 2.94, 20.58], [2.18, 0.12, 20.86], [1.35, 6.99, 20.92], [3.18, 8.93, 20.92], [4.32, 10.06, 21.31], [1.38, 3.68, 21.51], [3.65, 2.35, 21.63], [2.04, 8.15, 21.83], [0.9, 9.27, 22.22], [3.62, 11.21, 22.22], [4.45, 5.91, 22.28], [2.51, 3.09, 22.56], [0.45, 0.52, 23.09], [2.69, 7.54, 23.17], [3.2, 4.35, 23.33], [1.86, 2.04, 23.58], [2.37, 10.75, 24.05], [1.83, 5.66, 24.43], [4.1, 8.52, 24.43], [0.14, 3.37, 24.8], [4.07, 0.06, 25.35], [0.84, 9.92, 25.57], [0.11, 6.44, 25.37], [2.71, 1.6, 25.96], [0.15, 11.17, 26.36], [2.12, 8.46, 26.5], [1.21, 2.92, 26.86], [3.01, 4.81, 26.62], [4.08, 6.05, 26.8], [1.28, 11.85, 27.35], [3.59, 10.6, 27.44], [1.82, 4.23, 27.57], [0.7, 5.4, 27.77], [3.45, 7.28, 27.63], [-0.03, 2.0, 28.53], [2.46, 11.32, 28.34], [0.73, 7.89, 28.92], [2.4, 3.94, 29.06], [3.0, 0.4, 29.21], [1.92, 10.22, 29.41], [4.51, 5.43, 30.3], [-0.01, 11.44, 30.87], [2.19, 9.81, 52.7], [4.47, 2.29, 52.71], [2.19, 0.72, 53.03], [4.47, 0.83, 50.73], [2.19, 11.46, 50.68], [4.46, 10.03, 50.66], [2.19, 9.96, 48.52], [4.46, 2.36, 48.54], [2.19, 0.88, 48.54], [4.46, 0.84, 46.38], [2.19, 11.48, 46.38], [4.46, 10.0, 46.38], [2.19, 3.88, 44.21], [4.47, 2.35, 44.21], [2.19, 0.88, 44.21], [4.46, 0.84, 42.04], [2.19, 11.48, 42.04], [4.46, 10.0, 42.04], [2.19, 9.96, 39.88], [4.47, 2.35, 39.88], [2.19, 0.88, 39.88], [4.46, 0.84, 37.71], [2.19, 11.48, 37.71], [4.46, 10.0, 37.71], [2.19, 9.99, 35.52], [4.47, 2.32, 35.55], [2.19, 0.85, 35.5], [4.49, 0.89, 33.3], [2.19, 11.51, 33.24], [4.46, 10.04, 33.45], [2.16, 9.66, 31.17], [0.01, 2.55, 31.29], [2.27, 1.11, 31.18], [2.19, 3.73, 52.7], [4.47, 8.38, 52.71], [2.19, 6.8, 53.03], [4.47, 6.92, 50.73], [2.19, 5.37, 50.68], [4.46, 3.95, 50.66], [2.19, 3.88, 48.52], [4.46, 8.44, 48.54], [2.19, 6.96, 48.54], [4.46, 6.92, 46.38], [2.19, 5.39, 46.38], [4.46, 3.92, 46.38], [2.19, 9.96, 44.21], [4.47, 8.44, 44.21], [2.19, 6.96, 44.21], [4.46, 6.92, 42.04], [2.19, 5.39, 42.04], [4.46, 3.92, 42.04], [2.19, 3.88, 39.88], [4.47, 8.44, 39.88], [2.19, 6.96, 39.88], [4.46, 6.92, 37.71], [2.19, 5.39, 37.71], [4.46, 3.92, 37.71], [2.19, 3.86, 35.56], [4.46, 8.46, 35.57], [2.19, 7.01, 35.59], [4.47, 6.86, 33.45], [2.2, 5.41, 33.5], [4.47, 3.97, 33.46], [2.28, 3.91, 30.9], [4.42, 8.4, 31.42], [2.2, 6.83, 31.22]], "largest_force_eV_per_A": 0.061}, "notes_on_the_results": {"warnings": ["Ag₂SiO₃'s bare levels, and so the dipole, are those of its partly filled plane, and may be far from a real surface's. So may the line-up, where the crystals hardly bond.", "Alone, the slab of TiPtSn has states deep in its gap, as a face that isn't fully reconstructed does. Its bare levels, the dipole and the work may therefore be far from a real surface's, and so may the line-up where the crystals hardly bond.", "The joined cell has next to no gap in r²SCAN, so the offsets depend on how the states there are filled."]}, "run_times": ["structure search with the learned potential PET-MAD and D3 (162 atoms): 792 s on 16 vCPUs (AMD EPYC).", "r²SCAN+rVV10 potentials and edges of a bulk crystal in our DFT code, 2 runs (3 to 24 atoms): 5 to 16 s each on 16 vCPUs (AMD EPYC).", "HSE06 band edges of a bulk crystal in our DFT code (24 atoms): 9 s on 60 vCPUs (AMD EPYC).", "HSE06 band edges of a bulk crystal in our DFT code (3 atoms): 8 s on 16 vCPUs (AMD EPYC).", "r²SCAN+rVV10 relaxation of a slab in our DFT code, 7 runs (66 to 162 atoms): 117 to 1,146 s each on 16 vCPUs (Intel Xeon).", "r²SCAN+rVV10 single point of a slab in our DFT code, 7 runs (66 to 162 atoms): 76 to 442 s each on 16 vCPUs (Intel Xeon)."]}